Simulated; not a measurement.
{"material": "Cmcm CaSO₄(010) on Fm-3m LuN(100)", "family": "junctions of semiconductors and insulators", "design": {"substrate": "LuN", "film": "CaSO4", "fit": 1}, "method": "One abrupt interface between two stoichiometric slabs in vacuum, at 0 K, with the film strained to the substrate. Indices are on the axes of each space group's standard setting. Each crystal was relaxed beforehand in r²SCAN+rVV10 in VASP. The learned potential PET-MAD ranked its faces and endings, and with D3 chose the arrangement, and but for magnetic metals and some other magnets set the film's thinning and inner displacements and each slab's far face, which DFT holds as they are. r²SCAN+rVV10 in our DFT code (PAW, 480 eV, dipole correction) relaxed up to 6 Å on each side of the interface, and the same atoms of each slab alone, for up to three pairs of endings. The values are those of the pair with the highest work of separation less the cost of its two cuts, which is the potential's less what the bare slabs gain in DFT. Band edges are those of the unstrained bulk crystals in HSE06, plus any spin–orbit shift from r²SCAN in VASP, lined up by the atoms' potentials in each slab's middle, and followed to the interface along any field there.", "check_against_measurements": {"summary": "The valence offsets were compared with published measurements on 103 pairs, whatever face was measured, and the conduction offsets on 40, many of them derived from measured gaps. They were 0.91 and 0.93 eV off (root mean square). Half of the valence offsets were within 0.38 eV, but 19 missed by over 1 eV, and the worst by 3.9 eV. Sorted afterwards, those with a face that is said to be made neutral by a partly filled plane, or with a warning of a field, did no better than predicting no change, and those with a gap of over 6 eV were about 1.2 eV off. The work and the dipole are unchecked. About a fifth of the library was added after this comparison: most of its magnets, ordered alloys and semimetals, every crystal of over 24 atoms, and those with Pr, Nd or a noble gas.", "properties": {"valence offset": {"bar": "missed, with a mean error in a change of 0.92 eV, against a bar of 0.35 and 1.76 for predicting no change", "least_change_taken_as_resolved": "0.95 eV"}, "conduction offset": {"bar": "missed, with a mean error in a change of 0.70 eV, against a bar of 0.35 and 1.42 for predicting no change", "least_change_taken_as_resolved": "0.95 eV"}}}, "known_limit": "Where our DFT code holds a lanthanide's 4f shell in the core, it uses pslibrary's PAW files with an added f projector. That projector was set by agreement with VASP, so a repeat in VASP isn't wholly independent.", "warnings": ["The 4f electrons of Lu are held in the core, as for a trivalent atom, by pslibrary's PAW files with an added f projector that was set by agreement with VASP.", "Nothing tests how far the two crystals would react in time, or whether this interface could be grown. Other faces, endings or oxygen contents can give very different values."], "caution": "Some of these results are doubtful; see the notes after them.", "substrate": {"formula": "LuN", "space_group": "Fm-3m", "lattice_lengths_A": [4.716, 4.716, 4.716], "face": "(100)", "cells_in_the_ending": 1, "outer_planes_before_relaxing": "LuN, LuN at 2.4 Å", "on_the_relaxed_bare_face": "each element's outermost atom lies at a depth of 0.0 Å for Lu and 0.0 Å for N", "hse06_gap_eV": 1.06, "r2scan_rvv10_gap_without_spin_orbit_coupling_eV": 0.58, "spin_orbit_coupling_included": true, "bare_ionisation_energy_eV": 3.94, "bare_electron_affinity_eV": 2.88}, "film": {"formula": "CaSO4", "space_group": "Cmcm", "lattice_lengths_A": [6.945, 6.18, 6.971], "face": "(010)", "cells_in_the_ending": 1, "outer_planes_before_relaxing": "O₂, CaS at 0.9 Å, O₂ at 1.2 Å, O₂ at 1.8 Å", "on_the_relaxed_bare_face": "each element's outermost atom lies at a depth of 0.0 Å for O, 0.8 Å for S and 1.0 Å for Ca", "note": "The lattice lengths are the unstrained crystal's, and the bare levels the strained film's.", "hse06_gap_eV": 8.22, "r2scan_rvv10_gap_without_spin_orbit_coupling_eV": 6.95, "spin_orbit_coupling_included": false, "bare_ionisation_energy_eV": 8.65, "bare_electron_affinity_eV": 0.43}, "fit": "1 cell of CaSO₄(010) on 4 of LuN(100), with [001] along [011], in 44.5 Å² and 152 atoms; the film is strained by −4.0% and −4.3% in the plane and +2.9% along its normal", "values": {"valence_offset_eV": -5.07, "conduction_offset_eV": 2.09, "work_of_separation_J_per_m2": 0.69, "shortest_distance_across_A": 2.31, "interface_dipole_eV": -0.36, "alignment": "straddling (type I), with the lower conduction edge in LuN and the higher valence edge in LuN"}, "standard_errors": {}, "definitions": {"valence_offset_eV": "The film's valence edge less the substrate's.", "conduction_offset_eV": "The film's conduction edge less the substrate's.", "work_of_separation_J_per_m2": "The energy to part the interface into two relaxed slabs, with the film still strained.", "shortest_distance_across_A": "The shortest distance between an atom of the substrate and one of the film.", "interface_dipole_eV": "How far joining raises the film's levels against the substrate's, from where a common vacuum level puts them."}, "search": ["the learned potential PET-MAD, with D3's dispersion, relaxed 32 placings, and has a work of separation of 1.16 J/m² for this one", "LuN ends, before relaxing and in one cell of its face, in LuN, LuN at 2.4 Å", "CaSO₄ ends, before relaxing and in one cell of its face, in O₂, CaS at 0.9 Å, O₂ at 1.2 Å, O₂ at 1.8 Å"], "other_endings": [], "bonding": "shortest distance across 2.31 Å (O–Lu, the film's atom first); contacts within 1.17 times their covalent radii and 0.7 Å of both atoms' shortest: O–Lu 6.7 per nm² at 2.31–2.82 Å, Ca–N 2.2 per nm² at 2.59 Å", "structure": {"cell_A": [[6.669, 0.0, 0.0], [0.0, 6.669, 0.0], [0.0, 0.0, 56.0]], "symbols": "Lu N Lu N Lu N Lu N Lu N Lu N Lu N Lu N Lu N Lu N Lu N Lu N Lu N Lu N Lu N Lu N Lu N Lu N Lu N Lu N Lu N Lu N Lu N Lu N Lu N Lu N Lu N Lu N Lu N Lu N Lu N Lu N Lu N Lu N Lu N Lu N Lu N Lu N Lu N Lu N O O Ca S O O O O S Ca O O O O Ca S O O O O S Ca O O O O Ca S O O O O S Ca O O O O Ca S O O O O S Ca O O O O Ca S O O O O S Ca O O O O Ca S O O O O S Ca O O", "substrate_atoms": 80, "positions_from_the_learned_potential_A": [[1.67, 1.67, 6.9], [3.34, 3.34, 6.9], [0.0, 6.67, 9.2], [1.67, 1.67, 9.18], [1.67, 1.67, 11.54], [3.33, 0.0, 11.54], [0.0, 0.0, 13.9], [1.67, 1.67, 13.9], [1.67, 1.67, 16.26], [0.0, 0.0, 16.26], [0.0, 0.0, 18.62], [1.67, 1.67, 18.62], [1.67, 1.67, 20.98], [0.0, 0.0, 20.98], [0.0, 0.0, 23.33], [1.67, 1.67, 23.33], [1.67, 1.65, 25.7], [0.0, 0.0, 25.68], [6.65, 6.64, 28.0], [1.65, 1.67, 28.07], [1.67, 5.0, 6.9], [3.34, 0.0, 6.9], [0.0, 3.33, 9.2], [1.67, 5.0, 9.18], [1.67, 5.0, 11.54], [3.33, 3.33, 11.54], [0.0, 3.33, 13.9], [1.67, 5.0, 13.9], [1.67, 5.0, 16.26], [0.0, 3.33, 16.26], [0.0, 3.33, 18.62], [1.67, 5.0, 18.62], [1.67, 5.0, 20.98], [0.0, 3.33, 20.98], [0.0, 3.33, 23.33], [1.67, 5.0, 23.33], [1.67, 5.01, 25.68], [0.0, 3.33, 25.67], [6.65, 3.34, 27.99], [1.72, 5.0, 27.89], [5.0, 1.67, 6.9], [0.0, 3.34, 6.9], [3.34, 6.67, 9.2], [5.0, 1.67, 9.18], [5.0, 1.67, 11.54], [6.67, 0.0, 11.54], [3.33, 0.0, 13.9], [5.0, 1.67, 13.9], [5.0, 1.67, 16.26], [3.33, 0.0, 16.26], [3.33, 0.0, 18.62], [5.0, 1.67, 18.62], [5.0, 1.67, 20.98], [3.33, 0.0, 20.98], [3.33, 0.0, 23.33], [5.0, 1.67, 23.33], [5.0, 1.65, 25.69], [3.33, 0.01, 25.68], [3.34, 6.66, 28.11], [5.01, 1.67, 27.94], [5.0, 5.0, 6.9], [0.0, 0.0, 6.9], [3.34, 3.33, 9.2], [5.0, 5.0, 9.18], [5.0, 5.0, 11.54], [6.67, 3.33, 11.54], [3.33, 3.33, 13.9], [5.0, 5.0, 13.9], [5.0, 5.0, 16.26], [3.33, 3.33, 16.26], [3.33, 3.33, 18.62], [5.0, 5.0, 18.62], [5.0, 5.0, 20.98], [3.33, 3.33, 20.98], [3.33, 3.33, 23.33], [5.0, 5.0, 23.33], [5.0, 5.01, 25.68], [3.33, 3.33, 25.69], [3.34, 3.35, 27.97], [4.98, 5.0, 27.94], [3.84, 5.91, 49.1], [3.89, 3.48, 49.09], [3.86, 1.36, 48.13], [3.87, 4.69, 48.28], [6.03, 1.17, 47.77], [1.69, 1.58, 47.77], [5.05, 4.71, 47.37], [2.68, 4.68, 47.37], [0.53, 1.36, 46.91], [0.53, 4.69, 46.72], [0.71, 0.19, 46.02], [0.35, 2.52, 46.0], [3.89, 2.54, 45.88], [3.85, 0.19, 45.89], [3.86, 4.7, 45.08], [3.87, 1.36, 45.0], [6.03, 4.79, 44.58], [1.7, 4.61, 44.58], [5.03, 1.34, 44.1], [2.7, 1.38, 44.11], [0.53, 4.7, 43.68], [0.53, 1.36, 43.69], [0.44, 3.52, 42.81], [0.62, 5.88, 42.81], [3.96, 5.88, 42.68], [3.77, 3.52, 42.68], [3.86, 1.36, 41.83], [3.86, 4.7, 41.81], [6.03, 1.46, 41.39], [1.7, 1.27, 41.39], [5.03, 4.61, 40.92], [2.7, 4.79, 40.92], [0.53, 1.36, 40.51], [0.53, 4.7, 40.49], [0.44, 0.19, 39.63], [0.62, 2.54, 39.63], [3.96, 2.54, 39.5], [3.77, 0.19, 39.5], [3.86, 4.7, 38.64], [3.86, 1.36, 38.63], [6.03, 4.79, 38.21], [1.7, 4.61, 38.21], [5.03, 1.27, 37.74], [2.7, 1.45, 37.74], [0.53, 4.7, 37.32], [0.53, 1.36, 37.31], [0.44, 3.52, 36.45], [0.62, 5.88, 36.45], [3.96, 5.88, 36.32], [3.77, 3.52, 36.32], [3.94, 1.36, 35.56], [3.82, 4.7, 35.46], [6.1, 1.32, 34.92], [1.78, 1.53, 35.05], [4.94, 4.58, 34.48], [2.64, 4.8, 34.56], [0.65, 1.5, 34.11], [0.45, 4.9, 34.21], [0.8, 0.37, 33.17], [0.59, 2.73, 33.3], [3.25, 2.54, 31.68], [3.97, 0.62, 33.0], [3.69, 4.93, 32.4], [4.06, 1.28, 31.67], [5.86, 4.95, 31.97], [1.56, 4.86, 31.87], [5.42, 1.56, 31.29], [3.38, 0.34, 30.7], [0.34, 4.93, 31.06], [1.06, 1.61, 31.05], [0.28, 3.7, 30.23], [0.35, 6.16, 30.25]], "relaxed_positions_A": [[1.67, 1.67, 6.9], [3.34, 3.34, 6.9], [0.0, 6.67, 9.2], [1.67, 1.67, 9.18], [1.67, 1.67, 11.54], [3.33, 0.0, 11.54], [0.0, 0.0, 13.9], [1.67, 1.67, 13.9], [1.67, 1.67, 16.26], [0.0, 0.0, 16.26], [0.0, 0.0, 18.62], [1.67, 1.67, 18.62], [1.67, 1.67, 20.98], [0.0, 0.0, 20.98], [0.0, 0.0, 23.33], [1.67, 1.67, 23.33], [1.66, 1.66, 25.68], [0.01, 0.0, 25.69], [6.64, 6.64, 28.0], [1.64, 1.67, 28.23], [1.67, 5.0, 6.9], [3.34, 0.0, 6.9], [0.0, 3.33, 9.2], [1.67, 5.0, 9.18], [1.67, 5.0, 11.54], [3.33, 3.33, 11.54], [0.0, 3.33, 13.9], [1.67, 5.0, 13.9], [1.67, 5.0, 16.26], [0.0, 3.33, 16.26], [0.0, 3.33, 18.62], [1.67, 5.0, 18.62], [1.67, 5.0, 20.98], [0.0, 3.33, 20.98], [0.0, 3.33, 23.33], [1.67, 5.0, 23.33], [1.66, 5.01, 25.69], [0.01, 3.33, 25.68], [6.64, 3.34, 27.99], [1.73, 4.99, 27.9], [5.0, 1.67, 6.9], [0.0, 3.34, 6.9], [3.34, 6.67, 9.2], [5.0, 1.67, 9.18], [5.0, 1.67, 11.54], [6.67, 0.0, 11.54], [3.33, 0.0, 13.9], [5.0, 1.67, 13.9], [5.0, 1.67, 16.26], [3.33, 0.0, 16.26], [3.33, 0.0, 18.62], [5.0, 1.67, 18.62], [5.0, 1.67, 20.98], [3.33, 0.0, 20.98], [3.33, 0.0, 23.33], [5.0, 1.67, 23.33], [4.99, 1.66, 25.69], [3.33, 0.02, 25.7], [3.35, 6.66, 28.06], [5.01, 1.67, 27.94], [5.0, 5.0, 6.9], [0.0, 0.0, 6.9], [3.34, 3.33, 9.2], [5.0, 5.0, 9.18], [5.0, 5.0, 11.54], [6.67, 3.33, 11.54], [3.33, 3.33, 13.9], [5.0, 5.0, 13.9], [5.0, 5.0, 16.26], [3.33, 3.33, 16.26], [3.33, 3.33, 18.62], [5.0, 5.0, 18.62], [5.0, 5.0, 20.98], [3.33, 3.33, 20.98], [3.33, 3.33, 23.33], [5.0, 5.0, 23.33], [5.0, 5.01, 25.68], [3.33, 3.32, 25.7], [3.34, 3.36, 27.97], [4.98, 5.0, 27.96], [3.89, 5.93, 49.09], [3.95, 3.5, 49.08], [3.92, 1.38, 48.12], [3.92, 4.72, 48.27], [6.09, 1.2, 47.76], [1.75, 1.6, 47.76], [5.11, 4.74, 47.36], [2.73, 4.71, 47.36], [0.59, 1.39, 46.9], [0.58, 4.72, 46.71], [0.77, 0.22, 46.01], [0.41, 2.55, 45.99], [3.94, 2.56, 45.87], [3.9, 0.21, 45.88], [3.92, 4.72, 45.07], [3.92, 1.39, 44.99], [6.09, 4.82, 44.57], [1.75, 4.64, 44.57], [5.08, 1.36, 44.09], [2.75, 1.41, 44.1], [0.58, 4.72, 43.67], [0.58, 1.39, 43.68], [0.49, 3.55, 42.8], [0.68, 5.9, 42.8], [4.01, 5.9, 42.67], [3.82, 3.55, 42.67], [3.92, 1.39, 41.82], [3.92, 4.72, 41.8], [6.09, 1.48, 41.38], [1.75, 1.3, 41.38], [5.08, 4.63, 40.91], [2.75, 4.81, 40.91], [0.58, 1.39, 40.5], [0.58, 4.72, 40.48], [0.49, 0.21, 39.62], [0.68, 2.57, 39.62], [4.01, 2.57, 39.49], [3.82, 0.21, 39.49], [3.92, 4.72, 38.63], [3.92, 1.39, 38.62], [6.09, 4.82, 38.2], [1.75, 4.63, 38.2], [5.08, 1.3, 37.73], [2.75, 1.48, 37.73], [0.58, 4.72, 37.31], [0.58, 1.39, 37.3], [0.49, 3.55, 36.44], [0.68, 5.9, 36.44], [4.01, 5.9, 36.31], [3.82, 3.55, 36.31], [4.03, 1.38, 35.45], [3.87, 4.72, 35.44], [6.21, 1.29, 34.97], [1.86, 1.58, 35.1], [4.99, 4.6, 34.48], [2.69, 4.83, 34.56], [0.74, 1.56, 34.13], [0.49, 5.0, 34.12], [0.94, 0.47, 33.16], [0.63, 2.82, 33.4], [3.31, 2.57, 31.77], [4.05, 0.67, 33.13], [3.72, 4.98, 32.32], [4.14, 1.32, 31.78], [5.9, 5.0, 32.02], [1.58, 4.88, 31.87], [5.5, 1.59, 31.41], [3.45, 0.35, 30.85], [0.35, 4.95, 31.05], [1.2, 1.63, 30.78], [0.25, 3.73, 30.25], [0.35, 6.17, 30.25]], "largest_force_eV_per_A": 0.076}, "notes_on_the_results": {"warnings": ["In the slab of CaSO₄, the elements' potentials have shifted from the bulk's by amounts that differ by 0.46 eV, and their mean places its edges.", "The joined cell has rearranged, moving an atom of O in CaSO₄ by 1.5 Å, and another search could end elsewhere."]}, "run_times": ["structure search with the learned potential PET-MAD and D3 (152 atoms): 515 s on 16 vCPUs (AMD EPYC).", "r²SCAN+rVV10 potentials and edges of a bulk crystal in our DFT code (2 atoms): 7 s on 16 vCPUs (AMD EPYC).", "HSE06 band edges of a bulk crystal in our DFT code (2 atoms): 9 s on 16 vCPUs (AMD EPYC).", "r²SCAN+rVV10 potentials and edges of a bulk crystal in our DFT code (12 atoms): 5 s on 16 vCPUs (AMD EPYC).", "HSE06 band edges of a bulk crystal in our DFT code (12 atoms): 8 s on 16 vCPUs (AMD EPYC).", "r²SCAN+rVV10 relaxation of a slab in our DFT code, 4 runs (80 to 152 atoms): 256 to 4,894 s each on 16 vCPUs (AMD EPYC, Intel Xeon).", "r²SCAN+rVV10 single point of a slab in our DFT code, 2 runs (80 to 152 atoms): 233 to 2,058 s each on 16 vCPUs (AMD EPYC, Intel Xeon).", "r²SCAN+rVV10 relaxation of a slab in our DFT code (72 atoms): 112 s on 16 vCPUs (Intel Xeon).", "r²SCAN+rVV10 single point of a slab in our DFT code (72 atoms): 35 s on 16 vCPUs (AMD EPYC)."]}